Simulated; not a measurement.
{"formula": "CsTaSiSe5", "space_group": "P-1", "property": "orbital make-up of the electronic states", "method": {"name": "r²SCAN+rVV10, with Löwdin's projections of the states", "program": "our DFT code", "known_error": "In our tests on 61 crystals, our DFT code and VASP agreed within 0.05 eV on a centre and 1 point on a share nine times in ten, but another choice of orbitals often changes a share by 10 to 60% of itself, and typically moves a centre by 0.1 eV, or by 0.3 for an early metal's d and 0.7 for a metal's p."}, "notes": ["Our DFT code projects the states on free atoms' orbitals, made orthogonal by Löwdin's method, and our own script averages over energy, so counts and shares are approximate.", "A shell's centre is the mean energy of the middle 80% of its filled states, over all its element's atoms, and its marks are the means around their 10% and 90% points. Its count includes its share of the bonds, so a formally empty shell has one too.", "Energies are from the valence-band top, and states are counted down to −17 eV. A shell may have gaps between its marks, so its centre is a mean and needn't be a level. Weight in a distant band can pull a mark far out, and the centre too.", "The shares of the highest filled and the lowest empty state are means over any states that are degenerate with them. Those within 0.3 eV can differ, since a flatter band nearby can outweigh that state.", "The rest of the states lies in shells that aren't named, such as most elements' outer s, or in no orbital, as between the atoms. Most metals' empty p shells aren't projected on, so their neighbours' counts and shares take in part of that weight.", "The empty d shell of Cs isn't projected on, so the other atoms' shares take in part of that weight.", "These states are calculated without spin–orbit coupling, which would split Cs 5p, Se 4p and Ta 5d."], "caution": "The crystal's structure or ground state is in some doubt; see the notes after the results.", "structure": {"cell": {"a": 7.284, "b": 7.341, "c": 9.513, "alpha": 69.65, "beta": 77.98, "gamma": 74.36}, "sites": [["Cs", "2i", 0.0878, 0.3714, 0.322], ["Ta", "2i", 0.2608, 0.9741, 0.9962], ["Si", "2i", 0.4799, 0.6987, 0.3791], ["Se", "2i", 0.0688, 0.7649, 0.9648], ["Se", "2i", 0.1953, 0.8684, 0.2953], ["Se", "2i", 0.2854, 0.1284, 0.7011], ["Se", "2i", 0.4257, 0.2576, 0.9947], ["Se", "2i", 0.4278, 0.6192, 0.6399]], "relaxed_in": "r²SCAN+rVV10", "starting_structure": "a guess, made by putting other elements into another crystal's structure, and relaxing or resizing it with learned potentials"}, "values": {"filled_shells": {"Cs 5p": {"electrons_per_atom": 6.0, "centre_eV": -7.79, "lower_mark_eV": -8.0, "upper_mark_eV": -7.5}, "Ta 5d": {"electrons_per_atom": 3.6, "centre_eV": null, "lower_mark_eV": null, "upper_mark_eV": -1.1}, "Si 3p": {"electrons_per_atom": 2.3, "centre_eV": null, "lower_mark_eV": null, "upper_mark_eV": -2.0}, "Se 4p": {"electrons_per_atom": 4.5, "centre_eV": -2.23, "lower_mark_eV": -4.9, "upper_mark_eV": -0.5}}, "shares_within_0.3_eV_of_the_valence_band_top_percent": {"Se 4p": 93, "Ta 5d": 3, "Si 3p": 1, "the rest": 3}, "shares_within_0.3_eV_of_the_conduction_band_bottom_percent": {"Ta 5d": 72, "Se 4p": 20, "the rest": 8}, "shares_of_the_highest_filled_state_percent": {"Se 4p": 94, "Ta 5d": 2, "Si 3p": 1, "the rest": 3}, "shares_of_the_lowest_empty_state_percent": {"Ta 5d": 78, "Se 4p": 14, "the rest": 7}}, "ground_state": {"method": "r²SCAN+rVV10", "program": "our DFT code", "energy_above_hull_meV_per_atom": 0, "magnetic_order": "none"}, "notes_on_the_results": {"notes": ["Part of Ta 5d lies far down, among the s bands, which pull its lower mark down to −8.7 eV, and can pull its centre too, which comes out at −2.94 eV, so neither is given as a value.", "Part of Si 3p lies far down, among the s bands, which pull its lower mark down to −12.9 eV, and can pull its centre too, which comes out at −5.94 eV, so neither is given as a value.", "The highest energy at which Cs 5p holds most of the states is −7.64 eV, and the next band begins 0.15 eV above that.", "The remaining notes are on the crystal's structure and ground state.", "At its size, the gap in r²SCAN+rVV10 is typically 20 to 40% too narrow, by our tests, and can be under half the real one."]}, "run_times": {"this_property": ["Our DFT code, r²SCAN+rVV10 single point with density of states (16 atoms, 100 k-points, 504-point k-mesh for the density of states): 2.9 min on 16 vCPUs (Intel Xeon)."]}}